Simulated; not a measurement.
{"material": "Fm-3m ZrN(100) on Pca2₁ ZrO₂(100)", "family": "metals on semiconductors and insulators", "design": {"substrate": "ZrO2 Pca2_1", "film": "ZrN", "fit": 1}, "method": "One abrupt interface between two stoichiometric slabs in vacuum, at 0 K, with the film strained to the substrate. Indices are on the axes of each space group's standard setting. Each crystal was relaxed beforehand in r²SCAN+rVV10 in VASP. The learned potential PET-MAD ranked its faces and endings, and with D3 chose the arrangement, and but for magnetic metals and some other magnets set the film's thinning and inner displacements and each slab's far face, which DFT holds as they are. r²SCAN+rVV10 in our DFT code (PAW, 480 eV, dipole correction) relaxed up to 6 Å on each side of the interface, and the same atoms of each slab alone, for up to three pairs of endings. The values are those of the pair with the highest work of separation less the cost of its two cuts, which is the potential's less what the bare slabs gain in DFT. Band edges are those of the unstrained bulk crystals in HSE06, plus any spin–orbit shift from r²SCAN in VASP, lined up by the atoms' potentials in each slab's middle, and followed to the interface along any field there.", "check_against_measurements": {"summary": "The barriers were compared with published measurements on 249 pairs, whatever face was measured and with a pair's two barriers related by its measured gap, and were 0.45 eV off for electrons and 0.53 for holes (root mean square), with the largest misses on wide gaps. Their differences between two substrates under one metal beat predicting none, though for electrons only narrowly without the gaps of over 5 eV, but those between two metals on one substrate didn't: they were 0.44 eV off against 0.38, though 70% of those measured at 0.2 eV or more had the right sign. The works were compared with those of 62 pairs, mostly from liquid drops on ceramics or glass and then raised by 28% (the median by which the solid metals' calculated surface energies exceed their liquids' measured surface tensions), and were 0.76 J/m² too high on average, most of all on nitrides, SiC and diamond, and their differences were worse than predicting none (1.04 against 0.54 J/m²). The dipole is unchecked. Where two metals' barriers were calculated to differ by 0.65 eV or more, the measured difference was typically a third of that, so a ranking of metals is the calculation's, and may not hold in real contacts. The 25 electron barriers that were calculated at 0.6 eV or less, with 1.5 eV or more for holes, were 0.5 eV too low on average. About a fifth of the library was added after this comparison: most of its magnets, ordered alloys and semimetals, every crystal of over 24 atoms, and those with Pr, Nd or a noble gas. Eleven electron barriers with those metals, seven of them Cr's, were then 0.77 eV off, or 0.43 without Cr on BN, which was 2.2 eV too low. Three more were stopped unfinished.", "properties": {"electron barrier": {"bar": "missed, with an error in a change of substrate of 0.63 eV, against a bar of 0.40 and 1.31 for predicting no change", "least_change_taken_as_resolved": "0.65 eV"}, "hole barrier": {"bar": "missed, with an error in a change of substrate of 0.80 eV, against a bar of 0.40 and 1.71 for predicting no change", "least_change_taken_as_resolved": "0.8 eV"}}, "failed": {"a barrier's change between two metals on one substrate": "an error of 0.44 eV, against a bar of 0.40 and 0.38 for predicting no change", "work of separation": "an error in a change of 1.04 J/m², against a bar of 0.45 and 0.54 for predicting no change"}}, "known_limit": "Against measurements of liquid metals on crystals with a gap, this method's works of separation did worse than predicting no change. They are those of ideal, clean faces, and can be many times the measured ones, above all on diamond, SiC and nitrides.", "warnings": ["Nothing tests how far the two crystals would react in time, or whether this interface could be grown. Other faces, endings or oxygen contents can give very different values."], "caution": "Some of these results are doubtful; see the notes after them.", "substrate": {"formula": "ZrO2", "space_group": "Pca2_1", "lattice_lengths_A": [5.272, 5.064, 5.085], "face": "(100)", "cells_in_the_ending": 1, "outer_planes_before_relaxing": "O, O at 0.5 Å, Zr at 1.1 Å, Zr at 1.4 Å (the cut goes through a plane of O₂, and leaves it partly filled, with O)", "on_the_relaxed_bare_face": "each element's outermost atom lies at a depth of 0.0 Å for O and 0.9 Å for Zr", "hse06_gap_eV": 5.5, "r2scan_rvv10_gap_without_spin_orbit_coupling_eV": 4.39, "spin_orbit_coupling_included": true, "bare_ionisation_energy_eV": 8.51, "bare_electron_affinity_eV": 3.01}, "film": {"formula": "ZrN", "space_group": "Fm-3m", "lattice_lengths_A": [4.58, 4.58, 4.58], "face": "(100)", "cells_in_the_ending": 1, "outer_planes_before_relaxing": "ZrN, ZrN at 2.3 Å", "on_the_relaxed_bare_face": "each element's outermost atom lies at a depth of 0.0 Å for N and 0.1 Å for Zr", "note": "The lattice lengths are the unstrained crystal's, and the bare levels the strained film's.", "bare_work_function_eV": 2.11}, "fit": "5 cells of ZrN(100) on 2 of ZrO₂(100), with [01-3] along [011], in 51.5 Å² and 144 atoms; the film is strained by −0.7% and −1.1% in the plane and +0.5% along its normal", "values": {"electron_barrier_eV": 0.96, "hole_barrier_eV": 4.54, "work_of_separation_J_per_m2": 2.04, "shortest_distance_across_A": 2.09, "interface_dipole_eV": -1.87}, "standard_errors": {}, "definitions": {"electron_barrier_eV": "The substrate's conduction edge less the Fermi level.", "hole_barrier_eV": "The Fermi level less the substrate's valence edge.", "work_of_separation_J_per_m2": "The energy to part the interface into two relaxed slabs, with the film still strained.", "shortest_distance_across_A": "The shortest distance between an atom of the substrate and one of the film.", "interface_dipole_eV": "How far joining raises the film's levels against the substrate's, from where a common vacuum level puts them."}, "search": ["the learned potential PET-MAD, with D3's dispersion, relaxed 32 placings, and has a work of separation of 2.16 J/m² for this one", "ZrO₂ ends, before relaxing and in one cell of its face, in O, O at 0.5 Å, Zr at 1.1 Å, Zr at 1.4 Å (the cut goes through a plane of O₂, and leaves it partly filled, with O)", "ZrN ends, before relaxing and in one cell of its face, in ZrN, ZrN at 2.3 Å"], "other_endings": [], "bonding": "shortest distance across 2.09 Å (Zr–O, the film's atom first); contacts within 1.17 times their covalent radii and 0.7 Å of both atoms' shortest: Zr–O 9.7 per nm² at 2.09–2.27 Å, N–Zr 5.8 per nm² at 2.28–2.73 Å", "structure": {"cell_A": [[5.064, 5.085, 0.0], [-5.064, 5.085, 0.0], [0.0, 0.0, 44.8]], "symbols": "O O Zr Zr O O O O Zr Zr O O O O Zr Zr O O O O Zr Zr O O O O Zr Zr O O O O Zr Zr O O O O Zr Zr O O O O Zr Zr O O O O Zr Zr O O O O Zr Zr O O O O Zr Zr O O O O Zr Zr O O O O Zr Zr O O O O Zr Zr O O Zr N Zr N Zr N Zr N Zr N Zr N Zr N Zr N Zr N Zr N Zr N Zr N Zr N Zr N Zr N Zr N Zr N Zr N Zr N Zr N Zr N Zr N Zr N Zr N Zr N Zr N Zr N Zr N Zr N Zr N", "substrate_atoms": 84, "positions_from_the_learned_potential_A": [[0.03, 8.92, 6.72], [-2.56, 6.23, 6.9], [1.22, 2.55, 7.67], [-1.23, 5.04, 7.82], [2.74, 3.48, 8.52], [0.1, 1.27, 8.78], [0.11, 3.8, 9.32], [-2.3, 5.95, 9.65], [-1.21, 7.63, 10.26], [-3.87, 5.06, 10.55], [2.21, 3.31, 11.15], [-0.18, 6.35, 11.57], [-0.18, 8.89, 11.89], [-2.89, 5.79, 12.36], [1.18, 2.55, 12.89], [-1.18, 5.09, 13.22], [2.89, 3.25, 13.76], [0.19, 1.27, 14.28], [0.19, 3.81, 14.47], [-2.17, 5.79, 14.99], [-1.18, 7.64, 15.53], [-3.88, 5.09, 15.86], [2.17, 3.25, 16.39], [-0.19, 6.36, 16.92], [-0.19, 8.9, 17.1], [-2.89, 5.79, 17.63], [1.18, 2.55, 18.17], [-1.18, 5.09, 18.49], [2.89, 3.25, 19.03], [0.16, 1.26, 19.52], [0.24, 3.79, 19.79], [-2.22, 5.86, 20.42], [-1.17, 7.65, 20.79], [-3.98, 5.07, 21.0], [2.36, 3.4, 21.94], [-0.13, 6.35, 22.22], [-0.18, 8.92, 22.33], [-2.84, 6.49, 24.17], [0.24, 2.29, 23.9], [-1.01, 5.37, 23.97], [1.1, 4.16, 24.42], [4.36, 5.56, 24.46], [0.03, 3.84, 6.72], [2.51, 6.23, 6.9], [1.22, 7.64, 7.67], [3.83, 5.04, 7.82], [-2.32, 3.48, 8.52], [0.1, 6.35, 8.78], [0.11, 8.89, 9.32], [2.77, 5.95, 9.65], [-1.21, 2.54, 10.26], [1.19, 5.06, 10.55], [-2.86, 3.31, 11.15], [-0.18, 1.26, 11.57], [-0.18, 3.8, 11.89], [2.17, 5.79, 12.36], [1.18, 7.64, 12.89], [3.88, 5.09, 13.22], [-2.17, 3.25, 13.76], [0.19, 6.36, 14.28], [0.19, 8.9, 14.47], [2.89, 5.79, 14.99], [-1.18, 2.55, 15.53], [1.18, 5.09, 15.86], [-2.89, 3.25, 16.39], [-0.19, 1.27, 16.92], [-0.19, 3.81, 17.1], [2.17, 5.79, 17.63], [1.18, 7.64, 18.17], [3.88, 5.09, 18.49], [-2.17, 3.25, 19.03], [0.16, 6.35, 19.6], [0.18, 8.89, 19.71], [2.88, 5.81, 20.31], [-1.14, 2.55, 20.79], [1.18, 5.05, 21.19], [-2.86, 3.39, 21.64], [0.14, 1.41, 22.07], [-0.37, 3.84, 22.41], [2.3, 5.9, 22.91], [1.43, 7.65, 23.3], [3.24, 4.05, 23.75], [-1.94, 3.43, 24.34], [-0.28, 7.48, 24.45], [3.14, 3.42, 37.87], [1.11, 4.44, 38.08], [4.15, 5.45, 35.68], [3.14, 3.42, 35.71], [3.14, 3.42, 33.4], [0.1, 7.49, 33.4], [4.15, 5.46, 31.1], [3.14, 3.42, 31.1], [3.13, 3.42, 28.79], [4.15, 5.46, 28.83], [4.17, 5.47, 26.58], [3.13, 3.47, 26.41], [0.1, 2.4, 37.87], [-1.93, 3.42, 38.08], [1.11, 4.44, 35.68], [0.1, 2.4, 35.71], [0.1, 2.4, 33.4], [-2.94, 6.47, 33.4], [1.11, 4.44, 31.1], [0.1, 2.4, 31.1], [0.11, 2.4, 28.78], [1.11, 4.44, 28.81], [1.14, 4.45, 26.54], [0.12, 2.39, 26.39], [-0.91, 5.46, 37.87], [-2.94, 6.47, 38.08], [0.1, 7.49, 35.68], [-0.92, 5.45, 35.71], [-0.91, 5.46, 33.4], [1.11, 4.44, 33.4], [0.1, 7.49, 31.1], [-0.91, 5.46, 31.1], [-0.92, 5.45, 28.76], [0.1, 7.5, 28.82], [0.09, 7.52, 26.56], [-0.92, 5.42, 26.26], [-3.95, 4.44, 37.87], [4.15, 5.46, 38.08], [-2.94, 6.47, 35.68], [-3.95, 4.44, 35.71], [-3.95, 4.44, 33.4], [-1.93, 3.42, 33.4], [-2.94, 6.47, 31.1], [-3.95, 4.44, 31.1], [-3.94, 4.44, 28.82], [-2.94, 6.47, 28.78], [-2.93, 6.45, 26.5], [-3.94, 4.43, 26.53], [2.12, 6.47, 37.87], [0.1, 7.49, 38.08], [-1.93, 3.42, 35.68], [2.12, 6.47, 35.71], [2.12, 6.47, 33.4], [4.15, 5.46, 33.4], [-1.93, 3.42, 31.1], [2.12, 6.47, 31.1], [2.11, 6.48, 28.82], [-1.93, 3.42, 28.8], [-1.98, 3.38, 26.53], [2.1, 6.48, 26.48]], "relaxed_positions_A": [[0.03, 8.92, 6.72], [-2.56, 6.23, 6.9], [1.22, 2.55, 7.67], [-1.23, 5.04, 7.82], [2.74, 3.48, 8.52], [0.1, 1.27, 8.78], [0.11, 3.8, 9.32], [-2.3, 5.95, 9.65], [-1.21, 7.63, 10.26], [-3.87, 5.06, 10.55], [2.21, 3.31, 11.15], [-0.18, 6.35, 11.57], [-0.18, 8.89, 11.89], [-2.89, 5.79, 12.36], [1.18, 2.55, 12.89], [-1.18, 5.09, 13.22], [2.89, 3.25, 13.76], [0.19, 1.27, 14.28], [0.19, 3.81, 14.47], [-2.17, 5.79, 14.99], [-1.18, 7.64, 15.53], [-3.88, 5.09, 15.86], [2.17, 3.25, 16.39], [-0.19, 6.36, 16.92], [-0.19, 8.9, 17.1], [-2.89, 5.79, 17.63], [1.18, 2.55, 18.17], [-1.18, 5.09, 18.49], [2.89, 3.25, 19.03], [0.18, 1.26, 19.49], [0.24, 3.79, 19.76], [-2.19, 5.84, 20.37], [-1.13, 7.62, 20.81], [-3.95, 5.05, 21.01], [2.39, 3.38, 21.91], [-0.09, 6.35, 22.18], [-0.16, 8.92, 22.32], [-2.86, 6.59, 24.17], [0.24, 2.29, 23.92], [-0.97, 5.38, 24.04], [1.11, 4.18, 24.39], [4.37, 5.53, 24.46], [0.03, 3.84, 6.72], [2.51, 6.23, 6.9], [1.22, 7.64, 7.67], [3.83, 5.04, 7.82], [-2.32, 3.48, 8.52], [0.1, 6.35, 8.78], [0.11, 8.89, 9.32], [2.77, 5.95, 9.65], [-1.21, 2.54, 10.26], [1.19, 5.06, 10.55], [-2.86, 3.31, 11.15], [-0.18, 1.26, 11.57], [-0.18, 3.8, 11.89], [2.17, 5.79, 12.36], [1.18, 7.64, 12.89], [3.88, 5.09, 13.22], [-2.17, 3.25, 13.76], [0.19, 6.36, 14.28], [0.19, 8.9, 14.47], [2.89, 5.79, 14.99], [-1.18, 2.55, 15.53], [1.18, 5.09, 15.86], [-2.89, 3.25, 16.39], [-0.19, 1.27, 16.92], [-0.19, 3.81, 17.1], [2.17, 5.79, 17.63], [1.18, 7.64, 18.17], [3.88, 5.09, 18.49], [-2.17, 3.25, 19.03], [0.18, 6.35, 19.54], [0.19, 8.89, 19.69], [2.9, 5.79, 20.28], [-1.1, 2.54, 20.82], [1.21, 5.02, 21.22], [-2.84, 3.37, 21.62], [0.18, 1.39, 22.06], [-0.34, 3.82, 22.38], [2.34, 5.89, 22.88], [1.46, 7.63, 23.29], [3.25, 4.0, 23.76], [-1.95, 3.42, 24.32], [-0.27, 7.5, 24.43], [3.12, 3.44, 37.87], [1.09, 4.45, 38.08], [4.13, 5.47, 35.68], [3.12, 3.44, 35.71], [3.12, 3.44, 33.39], [0.08, 7.5, 33.39], [4.13, 5.47, 31.09], [3.12, 3.44, 31.09], [3.12, 3.45, 28.81], [4.14, 5.48, 28.79], [4.15, 5.48, 26.54], [3.12, 3.47, 26.43], [0.08, 2.42, 37.87], [-1.95, 3.44, 38.08], [1.09, 4.45, 35.68], [0.08, 2.42, 35.71], [0.08, 2.42, 33.39], [-2.96, 6.49, 33.39], [1.09, 4.45, 31.09], [0.08, 2.42, 31.09], [0.09, 2.41, 28.79], [1.09, 4.45, 28.77], [1.11, 4.48, 26.48], [0.09, 2.41, 26.4], [-0.93, 5.47, 37.87], [-2.96, 6.49, 38.08], [0.08, 7.5, 35.68], [-0.94, 5.47, 35.71], [-0.93, 5.47, 33.39], [1.09, 4.45, 33.39], [0.08, 7.5, 31.09], [-0.93, 5.47, 31.09], [-0.95, 5.46, 28.71], [0.07, 7.51, 28.8], [0.09, 7.53, 26.53], [-0.93, 5.44, 26.32], [-3.97, 4.45, 37.87], [4.13, 5.47, 38.08], [-2.96, 6.49, 35.68], [-3.97, 4.45, 35.71], [-3.97, 4.45, 33.39], [-1.95, 3.44, 33.39], [-2.96, 6.49, 31.09], [-3.97, 4.45, 31.09], [-3.96, 4.45, 28.83], [-2.96, 6.49, 28.78], [-2.93, 6.45, 26.43], [-3.96, 4.45, 26.56], [2.1, 6.49, 37.87], [0.08, 7.5, 38.08], [-1.95, 3.44, 35.68], [2.1, 6.49, 35.71], [2.1, 6.49, 33.39], [4.13, 5.47, 33.39], [-1.95, 3.44, 31.09], [2.1, 6.49, 31.09], [2.1, 6.49, 28.82], [-1.95, 3.43, 28.78], [-1.99, 3.41, 26.49], [2.1, 6.48, 26.51]], "largest_force_eV_per_A": 0.071}, "notes_on_the_results": {"warnings": ["ZrO₂'s bare levels, and so the dipole, are those of its partly filled plane, and may be far from a real surface's. So may the line-up, where the crystals hardly bond.", "The joined cell has rearranged, moving an atom of O in ZrO₂ by 2.0 Å, and another search could end elsewhere."]}, "run_times": ["structure search with the learned potential PET-MAD and D3 (144 atoms): 325 s on 16 vCPUs (AMD EPYC).", "r²SCAN+rVV10 potentials and edges of a bulk crystal in our DFT code (12 atoms): 8 s on 16 vCPUs (Intel Xeon).", "HSE06 band edges of a bulk crystal in our DFT code (12 atoms): 8 s on 16 vCPUs (AMD EPYC).", "r²SCAN+rVV10 relaxation of a slab in our DFT code, 3 runs (60 to 144 atoms): 35 to 165 s each on 16 vCPUs (AMD EPYC).", "r²SCAN+rVV10 single point of a slab in our DFT code (144 atoms): 171 s on 60 vCPUs (AMD EPYC).", "r²SCAN+rVV10 single point of a slab in our DFT code, 2 runs (60 to 84 atoms): 76 to 151 s each on 16 vCPUs (AMD EPYC)."]}